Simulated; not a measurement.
{"formula": "CsLa3CCl6", "space_group": "C2/m", "property": "band gap", "method": {"name": "HSE06, without phonons or spin–orbit coupling, but for the values that name the coupling", "program": "dft", "known_error": "In our tests on 27 semiconductors to which it gave under 1 eV, HSE06 missed the measured gap by 0.2 eV on average."}, "notes": ["Coordinates of k are in the reciprocal axes of the conventional cell."], "values": {"band_gap_eV": 0.69, "gap_type": "indirect", "valence_top_at": "zone-boundary point k = (0.5, 0.5, −0.5)", "conduction_bottom_at": "zone-boundary point k = (0.5, 0.5, 0)", "least_direct_gap_eV": 0.86, "least_direct_gap_at": "zone-boundary point k = (0.5, 0.5, −0.5)", "band_gap_with_spin_orbit_eV": 0.69}, "structure": {"cell": {"a": 8.663, "b": 17.023, "c": 8.808, "beta": 91.96}, "sites": [["Cs", "4g", 0, 0.1588, 0], ["La", "4h", 0, 0.3203, 0.5], ["La", "4i", 0.2236, 0, 0.5808], ["La", "4i", 0.4123, 0, 0.2236], ["C", "4h", 0, 0.4581, 0.5], ["Cl", "4i", 0.0888, 0, 0.277], ["Cl", "4i", 0.2837, 0, 0.9028], ["Cl", "8j", 0.1112, 0.3331, 0.8164], ["Cl", "8j", 0.184, 0.1677, 0.6054]], "relaxed_in": "r²SCAN+rVV10", "starting_structure": "a guess, made by putting other elements into another crystal's structure, and relaxing or resizing it with learned potentials"}, "ground_state": {"method": "r²SCAN+rVV10", "program": "dft", "energy_above_hull_meV_per_atom": 0, "band_gap_eV": 0.35, "magnetic_order": "none"}, "notes_on_the_results": {"notes": ["Spin–orbit coupling doesn't change the gap in r²SCAN on this structure, and so is taken not to change HSE06's.", "The remaining notes are on the crystal's structure and ground state.", "The crystal's relaxation began in space group P-1 with 22 atoms in the primitive cell, and ended within 0.03 Å of the higher symmetry of space group C2/m."]}, "run_times": {"this_property": ["HSE06 single point with band energies (22 atoms, 18 k-points, bands at 9 k-points): 44 s on 32 vCPUs (Intel Xeon).", "r²SCAN single point, 2 runs (22 atoms): 22 s (3×3×3 k-mesh) and 25 s (72 k-points) on 16 vCPUs (Intel Xeon).", "r²SCAN single point with band energies, 5 runs (22 atoms, 36 k-points): from 37 s (bands at 15 k-points) to 52 s (bands at 89 k-points) on 16 vCPUs (Intel Xeon), summing to 3.7 min.", "r²SCAN+SOC single point with band energies (22 atoms, 36 k-points, with a search for the band edges over many further k-points): 1.7 min on 16 vCPUs (Intel Xeon).", "Together these used 2.0 vCPU-hours.", "Of these, the runs added for a study of the band edges with spin–orbit coupling (methods run: r²SCAN, r²SCAN+SOC) used 99 vCPU-minutes.", "A calculation may also rest on runs that weren't added for it."]}}